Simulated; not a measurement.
{"formula": "Ba2AgGeSi2", "space_group": "Fmmm", "property": "Bader charges", "method": {"name": "r²SCAN, with Bader's analysis of the density", "program": "our DFT code", "known_error": "In our tests on over 100 crystals, our DFT code's and VASP's mean charges of an element differed by 0.01 e in the median, and by about 0.3 e at most, in perchlorates, where our DFT code's match a calculation with all the electrons."}, "notes": ["A Bader charge is not an oxidation state: in a salt it's usually smaller, and in an alloy it also counts how the atoms share the space.", "Our own script averages the atoms' charges, and gives any maximum of the density on a bond between two like atoms of a non-metal or metalloid to those atoms.", "Electrons between the atoms, as in an electride, count as an atom's unless the density has a maximum there."], "structure": {"cell": {"a": 8.706, "b": 9.959, "c": 15.036}, "sites": [["Ba", "8f", 0.25, 0.25, 0.25], ["Ba", "8h", 0, 0.2458, 0], ["Ag", "8i", 0, 0, 0.3385], ["Ge", "8i", 0, 0, 0.1608], ["Si", "16n", 0.2561, 0, 0.421]], "relaxed_in": "r²SCAN", "starting_structure": "a guess, made by putting other elements into a known structure and scaling its cell"}, "values": {"mean_charges_e": {"Ba": 1.25, "Ag": -0.5, "Ge": -0.86, "Si": -0.57}, "mean_basin_volumes_Å3": {"Ba": 28.2, "Ag": 26.4, "Ge": 28.5, "Si": 25.9}}, "ground_state": {"method": "r²SCAN", "program": "our DFT code", "energy_above_hull_meV_per_atom": 4, "magnetic_order": "none"}, "run_times": {"this_property": ["Our DFT code, r²SCAN single point with Bader charges (12 atoms, 288 k-points): 11 s on 16 vCPUs (AMD EPYC)."]}}